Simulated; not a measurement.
{"formula": "GaTi5Se8", "space_group": "P1", "property": "Bader charges", "method": {"name": "r²SCAN, with Bader's analysis of the density", "program": "our DFT code", "known_error": "In our tests on over 100 crystals, our DFT code's and VASP's mean charges of an element differed by 0.01 e in the median, and by about 0.3 e at most, in perchlorates, where our DFT code's match a calculation with all the electrons."}, "notes": ["Sites are numbered by element in the order of the structure's list, and are given only where an element's atoms differ by 0.05 e or more.", "A Bader charge is not an oxidation state: in a salt it's usually smaller, and in an alloy it also counts how the atoms share the space.", "Our own script averages the atoms' charges, and gives any maximum of the density on a bond between two like atoms of a non-metal or metalloid to those atoms.", "Electrons between the atoms, as in an electride, count as an atom's unless the density has a maximum there.", "The remaining notes are on the crystal's structure and ground state.", "Without a U, r²SCAN can turn an insulating sulfide or selenide with moments into a metal, as r²SCAN did GaV₄S₈ in our tests, though most such metals had no gap in HSE06 either.", "r²SCAN can give a metal moments that are too large, or that the real one lacks, and can choose the wrong order."], "structure": {"cell": {"a": 3.612, "b": 9.155, "c": 9.631, "alpha": 103.76, "beta": 100.76, "gamma": 90.09}, "sites": [["Ga", "1a", 0, 0, 0], ["Ti", "1a", 0.2898, 0.4693, 0.9354], ["Ti", "1a", 0.5809, 0.1161, 0.5184], ["Ti", "1a", 0.6407, 0.4823, 0.6372], ["Ti", "1a", 0.9432, 0.4583, 0.2387], ["Ti", "1a", 0.9996, 0.819, 0.3536], ["Se", "1a", 0.0507, 0.3118, 0.4584], ["Se", "1a", 0.1262, 0.97, 0.6118], ["Se", "1a", 0.2047, 0.6537, 0.7648], ["Se", "1a", 0.3749, 0.2839, 0.1049], ["Se", "1a", 0.4532, 0.968, 0.2569], ["Se", "1a", 0.5285, 0.6262, 0.4141], ["Se", "1a", 0.7151, 0.2952, 0.7882], ["Se", "1a", 0.8635, 0.6425, 0.0826]], "relaxed_in": "r²SCAN", "starting_structure": "a guess, made by putting other elements into another crystal's structure, and relaxing or resizing it with learned potentials"}, "values": {"mean_charges_e": {"Ga": 0.61, "Ti": 1.58, "Se": -1.06}, "charges_of_unlike_sites_e": {"Ti1": 1.58, "Ti2": 1.57, "Ti3": 1.62, "Ti4": 1.59, "Ti5": 1.55, "Se1": -1.14, "Se2": -0.99, "Se3": -0.98, "Se4": -1.05, "Se5": -1.06, "Se6": -1.15, "Se7": -1.07, "Se8": -1.08}, "mean_basin_volumes_Å3": {"Ga": 26.3, "Ti": 10.3, "Se": 28.2}}, "ground_state": {"method": "r²SCAN", "program": "our DFT code", "energy_above_hull_meV_per_atom": 53, "magnetic_order": "ferromagnetic"}, "notes_on_the_results": {"notes": ["The remaining notes are on the crystal's structure and ground state.", "The crystal's relaxation began in space group C2/m with 14 atoms in the primitive cell, and didn't keep that symmetry."]}, "run_times": {"this_property": ["Our DFT code, r²SCAN single point with Bader charges (28 atoms, 240 k-points, spin-polarised): 22 min on 16 vCPUs (AMD EPYC)."]}}